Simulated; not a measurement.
{"material": "I-42m V₃S(101) on P4₂/mnm TiO₂(101)", "family": "metals on semiconductors and insulators", "design": {"substrate": "TiO2", "film": "V3S", "fit": 1}, "method": "One abrupt interface between two stoichiometric slabs in vacuum, at 0 K, with the film strained to the substrate. Each crystal was relaxed beforehand in r²SCAN+rVV10 in VASP. The learned potential PET-MAD ranked its faces and endings, and with D3 chose the arrangement, and but for a ferromagnet set the film's thinning and inner displacements and each slab's far face, which DFT holds as they are. r²SCAN+rVV10 in our DFT code (PAW, 480 eV, dipole correction) relaxed up to 6 Å on each side of the interface, and the same atoms of each slab alone, for up to three pairs of endings. The values are those of the pair with the highest work of separation less what its two cuts cost in the potential. Band edges are those of the unstrained bulk crystals in HSE06, plus any spin–orbit shift from r²SCAN in VASP, lined up by the atoms' potentials in each slab's middle, and followed to the interface along any field there.", "check_against_measurements": {"summary": "The barriers were compared with published measurements on 249 pairs, whatever face was measured and with a pair's two barriers related by its measured gap, and were 0.45 eV off for electrons and 0.53 for holes (root mean square), with the largest misses on wide gaps. Their differences between two substrates under one metal beat predicting none, though for electrons only narrowly without the gaps of over 5 eV, but those between two metals on one substrate didn't: they were 0.44 eV off against 0.38, though 70% of those measured at 0.2 eV or more had the right sign. The works were compared with those of 62 pairs, mostly from liquid drops on ceramics or glass and then raised by 28% (the median by which the solid metals' calculated surface energies exceed their liquids' measured surface tensions), and were 0.76 J/m² too high on average, most of all on nitrides, SiC and diamond, and their differences were worse than predicting none (1.04 against 0.54 J/m²). The dipole is unchecked. Where two metals' barriers were calculated to differ by 0.65 eV or more, the measured difference was typically a third of that, so a ranking of metals is the calculation's, and may not hold in real contacts. The 25 electron barriers that were calculated at 0.6 eV or less, with 1.5 eV or more for holes, were 0.5 eV too low on average. About a fifth of the library was added after this comparison: most of its magnets, ordered alloys and semimetals, every crystal of over 24 atoms, and those with Pr, Nd or a noble gas. Eleven electron barriers with those metals, seven of them Cr's, were then 0.77 eV off, or 0.43 without Cr on BN, which was 2.2 eV too low. Three more were stopped unfinished.", "properties": {"electron barrier": {"bar": "missed, with an error in a change of substrate of 0.63 eV, against a bar of 0.40 and 1.31 for predicting no change", "least_change_taken_as_resolved": "0.65 eV"}, "hole barrier": {"bar": "missed, with an error in a change of substrate of 0.80 eV, against a bar of 0.40 and 1.71 for predicting no change", "least_change_taken_as_resolved": "0.8 eV"}}, "failed": {"a barrier's change between two metals on one substrate": "an error of 0.44 eV, against a bar of 0.40 and 0.38 for predicting no change", "work of separation": "an error in a change of 1.04 J/m², against a bar of 0.45 and 0.54 for predicting no change"}}, "known_limit": "Against measurements of liquid metals on crystals with a gap, this method's works of separation did worse than predicting no change. They are those of ideal, clean faces, and can be many times the measured ones, above all on diamond, SiC and nitrides. Where a line on other endings gives only their values, their warnings weren't printed. Such an ending may have a field, charge in its bands, next to no gap or rearranged atoms, as about half of those in a test of junctions did.", "warnings": ["Nothing tests whether the two crystals would react, or whether this interface could be grown. Other faces, endings or oxygen contents can give very different values."], "caution": "Some of these results are doubtful; see the notes after them.", "substrate": {"formula": "TiO2", "space_group": "P4_2/mnm", "lattice_lengths_A": [4.587, 4.587, 2.957], "face": "(101)", "cells_in_the_ending": 1, "outer_planes_before_relaxing": "O₂, Ti₂ at 0.8 Å, O₂ at 1.5 Å, O₂ at 2.5 Å", "hse06_gap_eV": 3.37, "spin_orbit_coupling_included": false, "bare_ionisation_energy_eV": 7.53, "bare_electron_affinity_eV": 4.16}, "film": {"formula": "V3S", "space_group": "I-42m", "lattice_lengths_A": [9.382, 9.382, 4.521], "face": "(101)", "cells_in_the_ending": 1, "outer_planes_before_relaxing": "V₂, VS₂ at 0.6 Å, V at 0.9 Å, V₂ at 1.3 Å", "bare_work_function_eV": 4.01}, "fit": "1 cell of V₃S(101) on 2 of TiO₂(101), with [11-1] along [1-1-1], in 50.1 Å² and 144 atoms; the film is strained by +4.8% and −2.2% in the plane and −0.6% along its normal", "values": {"electron_barrier_eV": 0.48, "hole_barrier_eV": 2.89, "work_of_separation_J_per_m2": 2.61, "shortest_distance_across_A": 1.92, "interface_dipole_eV": -0.63}, "standard_errors": {"work_of_separation_J_per_m2": 0.04, "electron_barrier_eV": 0.2, "hole_barrier_eV": 0.2, "interface_dipole_eV": 0.12, "shortest_distance_across_A": 0.02}, "definitions": {"electron_barrier_eV": "The substrate's conduction edge less the Fermi level.", "hole_barrier_eV": "The Fermi level less the substrate's valence edge.", "work_of_separation_J_per_m2": "The energy to part the interface into two relaxed slabs, with the film still strained.", "shortest_distance_across_A": "The shortest distance between an atom of the substrate and one of the film.", "interface_dipole_eV": "How far joining raises the film's levels against the substrate's, from where a common vacuum level puts them.", "standard_errors": "Rough allowances for tied endings, a field in a slab or charge in r²SCAN's bands. They aren't statistical, and leave out the method's own error."}, "search": ["the learned potential PET-MAD, with D3's dispersion, relaxed 32 placings of 2 pairs of endings, and has a work of separation of 2.97 J/m² for this one", "TiO₂ ends, before relaxing and in one cell of its face, in O₂, Ti₂ at 0.8 Å, O₂ at 1.5 Å, O₂ at 2.5 Å", "V₃S ends, before relaxing and in one cell of its face, in V₂, VS₂ at 0.6 Å, V at 0.9 Å, V₂ at 1.3 Å"], "other_endings": ["in the same DFT with V₃S ending in VS, V₃ at 0.8 Å, V at 1.1 Å, VS at 1.6 Å, which ranks 0.09 J/m² behind: electron barrier 0.44 eV, hole barrier 2.93 eV, dipole −0.40 eV and work of separation 2.52 J/m²", "another pair of endings ties with the first, in this ranking or in the potential's alone, so its values could have come first"], "bonding": "shortest distance across 1.92 Å (V–O, the film's atom first); contacts within 1.17 times their covalent radii and 0.7 Å of both atoms' shortest: V–O 22.0 per nm² at 1.92–2.34 Å, S–Ti 4.0 per nm² at 2.45–2.57 Å, V–Ti 2.0 per nm² at 2.49 Å", "structure": {"cell_A": [[4.587, 5.458, 0.0], [-4.587, 5.458, 0.0], [0.0, 0.0, 44.8]], "symbols": "O O Ti Ti O O O O Ti Ti O O O O Ti Ti O O O O Ti Ti O O O O Ti Ti O O O O Ti Ti O O O O Ti Ti O O O O Ti Ti O O O O Ti Ti O O O O Ti Ti O O O O Ti Ti O O O O Ti Ti O O O O Ti Ti O O O O Ti Ti O O O O Ti Ti O O O O Ti Ti O O S V V V V V V S V V V S S V V V S V V V V V V S V V V S S V V V S V V V V V V S V V V S S V V V", "substrate_atoms": 96, "positions_from_the_learned_potential_A": [[1.33, 4.52, 6.78], [0.96, 1.8, 6.78], [0.23, 0.34, 7.59], [2.07, 3.07, 7.59], [-1.39, 6.89, 8.23], [-0.9, 9.62, 8.23], [1.37, 2.94, 9.26], [-3.66, 5.67, 9.26], [-0.11, 4.09, 9.94], [-2.19, 6.82, 9.94], [3.21, 5.3, 10.73], [-0.91, 8.03, 10.73], [-3.18, 6.81, 11.7], [0.89, 4.08, 11.7], [-0.0, 2.55, 12.47], [2.29, 5.28, 12.47], [-1.4, 9.19, 13.22], [-0.9, 6.46, 13.22], [1.4, 5.24, 14.2], [0.9, 2.51, 14.2], [0.0, 0.95, 14.95], [2.29, 3.68, 14.95], [-1.4, 7.58, 15.71], [3.69, 4.85, 15.71], [1.4, 3.63, 16.68], [-3.69, 6.36, 16.68], [-0.0, 4.81, 17.44], [-2.29, 7.54, 17.44], [-1.4, 5.98, 18.19], [-0.9, 8.71, 18.19], [1.4, 2.03, 19.17], [0.9, 4.76, 19.17], [0.0, 3.2, 19.92], [-2.29, 5.93, 19.92], [3.16, 4.33, 20.67], [-0.85, 7.06, 20.66], [-3.13, 5.9, 21.78], [0.83, 3.18, 21.67], [-0.02, 1.62, 22.36], [2.28, 4.3, 22.36], [-1.55, 8.06, 23.0], [-0.83, 5.44, 23.17], [1.44, 4.23, 24.19], [0.7, 1.64, 24.42], [0.14, 10.7, 24.6], [-2.17, 8.02, 24.78], [-1.49, 6.41, 25.7], [-0.67, 9.09, 25.09], [-3.26, 4.52, 6.78], [0.96, 7.25, 6.78], [0.23, 5.8, 7.59], [-2.52, 3.07, 7.59], [3.2, 6.89, 8.23], [-0.9, 4.16, 8.23], [1.37, 8.4, 9.26], [0.92, 5.67, 9.26], [-0.11, 9.55, 9.94], [2.4, 6.82, 9.94], [-1.38, 5.3, 10.73], [-0.91, 2.57, 10.73], [1.4, 6.81, 11.7], [0.89, 9.53, 11.7], [0.0, 8.01, 12.47], [-2.29, 5.28, 12.47], [-1.4, 3.73, 13.22], [3.69, 6.46, 13.22], [-3.19, 5.24, 14.2], [0.9, 7.97, 14.2], [0.0, 6.41, 14.95], [-2.29, 3.68, 14.95], [-1.4, 2.12, 15.71], [-0.9, 4.85, 15.71], [1.4, 9.09, 16.68], [0.9, 6.36, 16.68], [0.0, 10.27, 17.44], [2.29, 7.54, 17.44], [3.19, 5.98, 18.19], [-0.9, 3.25, 18.19], [1.4, 7.49, 19.17], [-3.69, 4.76, 19.17], [0.0, 8.66, 19.92], [2.29, 5.93, 19.92], [-1.42, 4.35, 20.72], [-0.89, 1.62, 20.72], [1.41, 5.87, 21.66], [0.88, 8.63, 21.76], [0.01, 7.03, 22.37], [-2.22, 4.31, 22.39], [-1.4, 2.7, 23.24], [3.72, 5.44, 23.02], [-2.86, 4.34, 24.46], [0.88, 7.0, 24.2], [0.09, 5.33, 24.87], [2.35, 7.94, 24.93], [3.14, 6.14, 25.66], [-0.82, 3.76, 25.91], [3.42, 6.6, 38.02], [2.85, 4.19, 37.46], [-3.57, 5.57, 37.15], [0.39, 2.89, 37.14], [-2.32, 3.01, 36.93], [1.06, 6.15, 36.93], [-1.67, 7.16, 36.59], [-0.92, 4.87, 36.69], [-0.02, 8.72, 35.81], [3.67, 5.98, 35.71], [1.79, 4.0, 35.44], [1.03, 1.76, 35.23], [1.77, 7.32, 35.06], [-2.6, 5.1, 34.98], [-0.86, 3.19, 34.65], [-0.04, 5.95, 34.58], [3.5, 4.38, 33.94], [-1.73, 7.54, 33.77], [0.88, 8.62, 33.35], [0.42, 0.71, 33.2], [2.41, 6.35, 33.08], [1.1, 4.09, 32.95], [-1.66, 4.91, 32.61], [-0.67, 2.66, 32.3], [-0.06, 6.61, 31.79], [-0.92, 9.33, 31.64], [-2.87, 7.36, 31.38], [-3.53, 5.08, 31.22], [1.77, 5.33, 31.1], [1.96, 8.4, 31.05], [-0.82, 1.02, 30.62], [-0.0, 3.9, 30.43], [-1.09, 7.69, 29.91], [-1.76, 5.38, 29.64], [0.83, 6.52, 29.35], [0.5, 9.59, 29.11], [2.39, 4.19, 29.19], [1.21, 1.82, 28.8], [-1.71, 2.76, 28.7], [3.85, 6.11, 28.41], [-0.12, 4.33, 27.73], [-1.03, 6.98, 27.54], [-2.39, 4.88, 26.66], [1.05, 8.21, 27.22], [1.84, 3.3, 27.09], [1.82, 5.94, 27.17], [-0.71, 9.9, 26.83], [-0.01, 1.89, 26.48]], "relaxed_positions_A": [[1.33, 4.52, 6.78], [0.96, 1.8, 6.78], [0.23, 0.34, 7.59], [2.07, 3.07, 7.59], [-1.39, 6.89, 8.23], [-0.9, 9.62, 8.23], [1.37, 2.94, 9.26], [-3.66, 5.67, 9.26], [-0.11, 4.09, 9.94], [-2.19, 6.82, 9.94], [3.21, 5.3, 10.73], [-0.91, 8.03, 10.73], [-3.18, 6.81, 11.7], [0.89, 4.08, 11.7], [0.0, 2.55, 12.47], [2.29, 5.28, 12.47], [-1.4, 9.19, 13.22], [-0.9, 6.46, 13.22], [1.4, 5.24, 14.2], [0.9, 2.51, 14.2], [0.0, 0.95, 14.95], [2.29, 3.68, 14.95], [-1.4, 7.58, 15.71], [3.69, 4.85, 15.71], [1.4, 3.63, 16.68], [-3.69, 6.36, 16.68], [0.0, 4.81, 17.44], [-2.29, 7.54, 17.44], [-1.4, 5.98, 18.19], [-0.9, 8.71, 18.19], [1.4, 2.03, 19.17], [0.9, 4.76, 19.17], [0.0, 3.2, 19.92], [-2.29, 5.93, 19.92], [3.17, 4.34, 20.64], [-0.85, 7.07, 20.63], [-3.13, 5.91, 21.73], [0.84, 3.2, 21.64], [0.02, 1.63, 22.38], [2.3, 4.3, 22.38], [-1.55, 8.07, 22.96], [-0.83, 5.45, 23.13], [1.45, 4.27, 24.18], [0.73, 1.66, 24.36], [0.15, 10.74, 24.57], [-2.16, 8.09, 24.79], [-1.48, 6.44, 25.7], [-0.63, 9.1, 25.02], [-3.26, 4.52, 6.78], [0.96, 7.25, 6.78], [0.23, 5.8, 7.59], [-2.52, 3.07, 7.59], [3.2, 6.89, 8.23], [-0.9, 4.16, 8.23], [1.37, 8.4, 9.26], [0.92, 5.67, 9.26], [-0.11, 9.55, 9.94], [2.4, 6.82, 9.94], [-1.38, 5.3, 10.73], [-0.91, 2.57, 10.73], [1.4, 6.81, 11.7], [0.89, 9.53, 11.7], [0.0, 8.01, 12.47], [-2.29, 5.28, 12.47], [-1.4, 3.73, 13.22], [3.69, 6.46, 13.22], [-3.19, 5.24, 14.2], [0.9, 7.97, 14.2], [0.0, 6.41, 14.95], [-2.29, 3.68, 14.95], [-1.4, 2.12, 15.71], [-0.9, 4.85, 15.71], [1.4, 9.09, 16.68], [0.9, 6.36, 16.68], [0.0, 10.27, 17.44], [2.29, 7.54, 17.44], [3.19, 5.98, 18.19], [-0.9, 3.25, 18.19], [1.4, 7.49, 19.17], [-3.69, 4.76, 19.17], [0.0, 8.66, 19.92], [2.29, 5.93, 19.92], [-1.42, 4.35, 20.69], [-0.89, 1.64, 20.69], [1.4, 5.88, 21.64], [0.88, 8.65, 21.73], [0.02, 7.02, 22.39], [-2.22, 4.26, 22.39], [-1.4, 2.7, 23.22], [3.72, 5.46, 22.97], [-2.83, 4.37, 24.42], [0.89, 7.0, 24.16], [0.01, 5.34, 24.83], [2.34, 7.97, 24.98], [3.15, 6.12, 25.63], [-0.75, 3.8, 25.89], [3.44, 6.5, 38.01], [2.87, 4.09, 37.46], [-3.55, 5.47, 37.14], [0.41, 2.79, 37.14], [-2.31, 2.91, 36.92], [1.08, 6.05, 36.92], [-1.65, 7.06, 36.58], [-0.91, 4.77, 36.68], [-0.0, 8.62, 35.81], [3.69, 5.88, 35.7], [1.8, 3.91, 35.44], [1.04, 1.66, 35.22], [1.79, 7.22, 35.05], [-2.59, 5.0, 34.97], [-0.85, 3.1, 34.65], [-0.03, 5.85, 34.57], [3.51, 4.28, 33.94], [-1.72, 7.44, 33.76], [0.9, 8.52, 33.34], [0.44, 0.61, 33.2], [2.42, 6.25, 33.07], [1.11, 3.99, 32.94], [-1.64, 4.81, 32.6], [-0.65, 2.56, 32.29], [-0.04, 6.51, 31.78], [-0.86, 9.29, 31.64], [-2.8, 7.3, 31.35], [-3.49, 5.04, 31.19], [1.77, 5.22, 31.08], [1.94, 8.34, 31.03], [-0.82, 0.94, 30.6], [0.01, 3.81, 30.42], [-1.0, 7.64, 29.92], [-1.72, 5.33, 29.65], [0.9, 6.45, 29.31], [0.51, 9.62, 29.06], [2.45, 4.11, 29.16], [1.24, 1.74, 28.75], [-1.72, 2.74, 28.64], [3.85, 6.09, 28.37], [-0.11, 4.33, 27.75], [-1.01, 7.02, 27.54], [-2.38, 4.9, 26.66], [1.06, 8.24, 27.18], [1.83, 3.31, 27.06], [1.79, 5.98, 27.12], [-0.7, 9.91, 26.76], [0.0, 1.84, 26.42]], "largest_force_eV_per_A": 0.059}, "notes_on_the_results": {"warnings": ["The Fermi level has reached r²SCAN's own conduction band, whose carriers hold it back, so the barriers are less sure. The edges are read just behind the relaxed atoms."]}, "run_times": ["structure search with the learned potential PET-MAD and D3 (144 atoms): 276 s on 16 vCPUs (Intel Xeon).", "r²SCAN+rVV10 potentials and edges of a bulk crystal in our DFT code (6 atoms): 4 s on 16 vCPUs (AMD EPYC).", "HSE06 band edges of a bulk crystal in our DFT code (6 atoms): 6 s on 16 vCPUs (AMD EPYC).", "r²SCAN+rVV10 relaxation of a slab in our DFT code, 5 runs (48 to 144 atoms): 47 to 330 s each on 16 vCPUs (AMD EPYC, Intel Xeon).", "r²SCAN+rVV10 single point of a slab in our DFT code, 2 runs (144 atoms): 198 to 254 s each on 60 vCPUs (AMD EPYC).", "r²SCAN+rVV10 single point of a slab in our DFT code, 3 runs (48 to 96 atoms): 57 to 114 s each on 16 vCPUs (AMD EPYC)."]}